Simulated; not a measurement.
{"material": "Fm-3m PtIn₂(111) on F-43m LiZnP(110)", "family": "metals on semiconductors and insulators", "design": {"substrate": "LiZnP", "film": "PtIn2", "fit": 1}, "method": "One abrupt interface between two stoichiometric slabs in vacuum, at 0 K, with the film strained to the substrate. Indices are on the axes of each space group's standard setting. Each crystal was relaxed beforehand in r²SCAN+rVV10 in VASP. The learned potential PET-MAD ranked its faces and endings, and with D3 chose the arrangement, and but for magnetic metals and some other magnets set the film's thinning and inner displacements and each slab's far face, which DFT holds as they are. r²SCAN+rVV10 in our DFT code (PAW, 480 eV, dipole correction) relaxed up to 6 Å on each side of the interface, and the same atoms of each slab alone, for up to three pairs of endings. The values are those of the pair with the highest work of separation less the cost of its two cuts, which is the potential's less what the bare slabs gain in DFT. Band edges are those of the unstrained bulk crystals in HSE06, plus any spin–orbit shift from r²SCAN in VASP, lined up by the atoms' potentials in each slab's middle, and followed to the interface along any field there.", "check_against_measurements": {"summary": "The barriers were compared with published measurements on 249 pairs, whatever face was measured and with a pair's two barriers related by its measured gap, and were 0.45 eV off for electrons and 0.53 for holes (root mean square), with the largest misses on wide gaps. Their differences between two substrates under one metal beat predicting none, though for electrons only narrowly without the gaps of over 5 eV, but those between two metals on one substrate didn't: they were 0.44 eV off against 0.38, though 70% of those measured at 0.2 eV or more had the right sign. The works were compared with those of 62 pairs, mostly from liquid drops on ceramics or glass and then raised by 28% (the median by which the solid metals' calculated surface energies exceed their liquids' measured surface tensions), and were 0.76 J/m² too high on average, most of all on nitrides, SiC and diamond, and their differences were worse than predicting none (1.04 against 0.54 J/m²). The dipole is unchecked. Where two metals' barriers were calculated to differ by 0.65 eV or more, the measured difference was typically a third of that, so a ranking of metals is the calculation's, and may not hold in real contacts. The 25 electron barriers that were calculated at 0.6 eV or less, with 1.5 eV or more for holes, were 0.5 eV too low on average. About a fifth of the library was added after this comparison: most of its magnets, ordered alloys and semimetals, every crystal of over 24 atoms, and those with Pr, Nd or a noble gas. Eleven electron barriers with those metals, seven of them Cr's, were then 0.77 eV off, or 0.43 without Cr on BN, which was 2.2 eV too low. Three more were stopped unfinished.", "properties": {"electron barrier": {"bar": "missed, with an error in a change of substrate of 0.63 eV, against a bar of 0.40 and 1.31 for predicting no change", "least_change_taken_as_resolved": "0.65 eV"}, "hole barrier": {"bar": "missed, with an error in a change of substrate of 0.80 eV, against a bar of 0.40 and 1.71 for predicting no change", "least_change_taken_as_resolved": "0.8 eV"}}, "failed": {"a barrier's change between two metals on one substrate": "an error of 0.44 eV, against a bar of 0.40 and 0.38 for predicting no change", "work of separation": "an error in a change of 1.04 J/m², against a bar of 0.45 and 0.54 for predicting no change"}}, "known_limit": "Against measurements of liquid metals on crystals with a gap, this method's works of separation did worse than predicting no change. They are those of ideal, clean faces, and can be many times the measured ones, above all on diamond, SiC and nitrides. Our DFT code often warns that a k-mesh, which is shifted off Γ, lacks the crystal's symmetry. For 107 bulk crystals with that warning, the HSE06 gaps were within 0.1 eV of VASP's. Its effect on the slabs is untested.", "warnings": ["Nothing tests how far the two crystals would react in time, or whether this interface could be grown. Other faces, endings or oxygen contents can give very different values."], "substrate": {"formula": "LiZnP", "space_group": "F-43m", "lattice_lengths_A": [5.689, 5.689, 5.689], "face": "(110)", "cells_in_the_ending": 1, "outer_planes_before_relaxing": "LiZnP, LiZnP at 2.0 Å", "on_the_relaxed_bare_face": "each element's outermost atom lies at a depth of 0.0 Å for Li, 0.2 Å for P and 0.7 Å for Zn", "hse06_gap_eV": 1.85, "r2scan_rvv10_gap_without_spin_orbit_coupling_eV": 1.52, "spin_orbit_coupling_included": true, "bare_ionisation_energy_eV": 4.46, "bare_electron_affinity_eV": 2.6}, "film": {"formula": "PtIn2", "space_group": "Fm-3m", "lattice_lengths_A": [6.387, 6.387, 6.387], "face": "(111)", "cells_in_the_ending": 1, "outer_planes_before_relaxing": "In, Pt at 0.9 Å, In at 1.8 Å", "on_the_relaxed_bare_face": "each element's outermost atom lies at a depth of 0.0 Å for In and 0.8 Å for Pt", "note": "The lattice lengths are the unstrained crystal's, and the bare levels the strained film's.", "bare_work_function_eV": 4.17}, "fit": "5 cells of PtIn₂(111) on 4 of LiZnP(110), with [1-21] along [1-10], in 91.6 Å² and 192 atoms; the film is strained by +2.9% and +0.8% in the plane and −1.9% along its normal", "values": {"electron_barrier_eV": 1.15, "hole_barrier_eV": 0.7, "work_of_separation_J_per_m2": 1.01, "shortest_distance_across_A": 2.56, "interface_dipole_eV": 0.42}, "standard_errors": {}, "definitions": {"electron_barrier_eV": "The substrate's conduction edge less the Fermi level.", "hole_barrier_eV": "The Fermi level less the substrate's valence edge.", "work_of_separation_J_per_m2": "The energy to part the interface into two relaxed slabs, with the film still strained.", "shortest_distance_across_A": "The shortest distance between an atom of the substrate and one of the film.", "interface_dipole_eV": "How far joining raises the film's levels against the substrate's, from where a common vacuum level puts them."}, "search": ["the learned potential PET-MAD, with D3's dispersion, relaxed 32 placings, and has a work of separation of 1.06 J/m² for this one", "LiZnP ends, before relaxing and in one cell of its face, in LiZnP, LiZnP at 2.0 Å", "PtIn₂ ends, before relaxing and in one cell of its face, in In, Pt at 0.9 Å, In at 1.8 Å"], "other_endings": [], "bonding": "shortest distance across 2.56 Å (In–P, the film's atom first); contacts within 1.17 times their covalent radii and 0.7 Å of both atoms' shortest: In–P 4.4 per nm² at 2.56–2.70 Å, Pt–Zn 2.2 per nm² at 2.69–2.75 Å, Pt–Li 3.3 per nm² at 2.74–2.90 Å, In–Li 5.5 per nm² at 2.84–3.08 Å, In–Zn 1.1 per nm² at 3.03 Å", "structure": {"cell_A": [[-8.046, 0.0, 0.0], [-4.023, -11.379, 0.0], [0.0, 0.0, 48.0]], "symbols": "Li Zn P Li Zn P Li Zn P Li Zn P Li Zn P Li Zn P Li Zn P Li Zn P Li Zn P Li Zn P Li Zn P Li Zn P Li Zn P Li Zn P Li Zn P Li Zn P Li Zn P Li Zn P Li Zn P Li Zn P Li Zn P Li Zn P Li Zn P Li Zn P Li Zn P Li Zn P Li Zn P Li Zn P Li Zn P Li Zn P Li Zn P Li Zn P Li Zn P Li Zn P Li Zn P Li Zn P Li Zn P Li Zn P Li Zn P Li Zn P Li Zn P Li Zn P Li Zn P Li Zn P In Pt In In Pt In In Pt In In Pt In In Pt In In Pt In In Pt In In Pt In In Pt In In Pt In In Pt In In Pt In In Pt In In Pt In In Pt In In Pt In In Pt In In Pt In In Pt In In Pt In", "substrate_atoms": 132, "positions_from_the_learned_potential_A": [[-8.04, -5.75, 6.64], [-8.05, -3.18, 7.28], [-6.03, -4.28, 6.84], [-6.03, -2.8, 8.93], [-6.03, -5.64, 8.83], [-8.05, -1.38, 8.83], [-8.04, -5.7, 10.87], [-8.05, -2.86, 10.88], [-6.03, -4.27, 10.89], [-6.03, -2.84, 12.88], [-6.03, -5.69, 12.88], [-8.05, -1.42, 12.88], [-8.05, -5.69, 14.89], [-8.05, -2.84, 14.89], [-6.03, -4.27, 14.89], [-6.03, -2.84, 16.9], [-6.03, -5.69, 16.9], [-8.05, -1.42, 16.9], [-8.05, -5.69, 18.91], [-8.05, -2.84, 18.91], [-6.03, -4.27, 18.91], [-6.03, -2.84, 20.92], [-6.03, -5.69, 20.92], [-8.05, -1.42, 20.92], [-8.05, -5.69, 22.93], [-8.06, -2.85, 22.94], [-6.04, -4.26, 22.9], [-6.01, -2.74, 24.82], [-6.05, -5.71, 24.85], [-8.08, -1.43, 25.0], [-7.72, -5.85, 27.33], [-8.11, -3.1, 26.84], [-6.01, -4.18, 26.68], [-4.02, -5.75, 6.64], [-4.02, -3.18, 7.28], [-2.01, -4.28, 6.84], [-2.01, -2.8, 8.93], [-2.01, -5.64, 8.83], [-4.02, -1.38, 8.83], [-4.02, -5.7, 10.87], [-4.02, -2.86, 10.88], [-2.01, -4.27, 10.89], [-2.01, -2.84, 12.88], [-10.06, -5.69, 12.88], [-4.02, -1.42, 12.88], [-4.02, -5.69, 14.89], [-4.02, -2.84, 14.89], [-2.01, -4.27, 14.89], [-2.01, -2.84, 16.9], [-10.06, -5.69, 16.9], [-4.02, -1.42, 16.9], [-4.02, -5.69, 18.91], [-4.02, -2.84, 18.91], [-2.01, -4.27, 18.91], [-2.01, -2.84, 20.92], [-2.01, -5.69, 20.92], [-4.02, -1.42, 20.92], [-4.01, -5.67, 22.9], [-4.01, -2.84, 22.94], [-2.01, -4.27, 22.92], [-2.06, -2.87, 24.94], [-10.04, -5.69, 24.94], [-4.0, -1.4, 24.98], [-4.25, -5.83, 27.19], [-4.0, -2.8, 27.09], [-2.06, -4.38, 26.94], [-4.02, -0.06, 6.64], [-8.05, -8.87, 7.28], [-6.03, -9.97, 6.84], [-6.03, -8.49, 8.93], [-6.03, -11.33, 8.83], [-8.05, -7.07, 8.83], [-4.02, -0.01, 10.87], [-8.05, -8.55, 10.88], [-6.03, -9.96, 10.89], [-6.03, -8.53, 12.88], [-6.03, -11.38, 12.88], [-8.05, -7.11, 12.88], [-4.02, 0.0, 14.89], [-8.05, -8.53, 14.89], [-6.03, -9.96, 14.89], [-6.03, -8.53, 16.9], [-6.03, -11.38, 16.9], [-8.05, -7.11, 16.9], [-8.05, -11.38, 18.91], [-8.05, -8.53, 18.91], [-6.03, -9.96, 18.91], [-6.03, -8.53, 20.92], [-6.03, -11.38, 20.92], [-8.05, -7.11, 20.92], [-4.02, -0.0, 22.93], [-8.04, -8.54, 22.93], [-6.03, -9.96, 22.9], [-6.09, -8.49, 24.86], [-2.01, -0.02, 24.86], [-8.05, -7.08, 24.99], [-3.95, -0.12, 27.19], [-8.1, -8.57, 26.98], [-6.04, -9.95, 26.81], [-8.04, -0.06, 6.64], [-4.02, -8.87, 7.28], [-10.06, -9.97, 6.84], [-10.06, -8.49, 8.93], [-10.06, -11.33, 8.83], [-4.02, -7.07, 8.83], [-8.04, -0.01, 10.87], [-4.02, -8.55, 10.88], [-10.06, -9.96, 10.89], [-10.06, -8.53, 12.88], [-10.06, -11.38, 12.88], [-4.02, -7.11, 12.88], [-8.05, 0.0, 14.89], [-4.02, -8.53, 14.89], [-10.06, -9.96, 14.89], [-10.06, -8.53, 16.9], [-10.06, -11.38, 16.9], [-4.02, -7.11, 16.9], [-4.02, -11.38, 18.91], [-4.02, -8.53, 18.91], [-10.06, -9.96, 18.91], [-10.06, -8.53, 20.92], [-10.06, -11.38, 20.92], [-4.02, -7.11, 20.92], [-8.04, -0.02, 22.94], [-4.03, -8.55, 22.91], [-10.06, -9.97, 22.91], [-10.02, -8.46, 24.83], [-6.04, -0.04, 24.91], [-4.02, -7.07, 24.9], [-8.07, -0.06, 27.18], [-4.03, -8.75, 26.55], [-10.06, -9.93, 26.76], [-7.21, -1.62, 41.36], [-4.53, -1.63, 40.58], [-5.88, -3.9, 39.74], [-4.52, -1.62, 37.84], [-5.87, -3.9, 36.99], [-7.23, -1.62, 36.12], [-5.86, -3.9, 34.24], [-7.2, -1.64, 33.37], [-4.51, -1.62, 32.43], [-7.11, -1.67, 30.64], [-4.4, -1.65, 29.58], [-5.8, -3.97, 29.23], [-3.18, -3.9, 41.36], [-8.55, -3.9, 40.58], [-9.9, -6.18, 39.74], [-8.54, -3.9, 37.84], [-9.9, -6.17, 36.99], [-3.2, -3.9, 36.12], [-9.89, -6.17, 34.24], [-3.19, -3.89, 33.41], [-8.57, -3.9, 32.53], [-3.14, -3.93, 30.68], [-8.51, -3.9, 29.78], [-9.97, -6.17, 29.0], [-3.18, -8.45, 41.36], [-8.55, -8.45, 40.58], [-9.9, -10.73, 39.74], [-8.54, -8.45, 37.84], [-9.9, -10.73, 36.99], [-3.2, -8.45, 36.12], [-9.89, -10.73, 34.24], [-3.18, -8.45, 33.4], [-8.56, -8.45, 32.47], [-3.11, -8.51, 30.68], [-8.48, -8.34, 29.63], [-9.89, -10.74, 29.2], [-7.21, -6.18, 41.36], [-4.53, -6.18, 40.58], [-5.88, -8.45, 39.74], [-4.52, -6.17, 37.84], [-5.87, -8.45, 36.99], [-7.23, -6.17, 36.12], [-5.86, -8.45, 34.24], [-7.23, -6.18, 33.39], [-4.54, -6.17, 32.59], [-7.18, -6.17, 30.68], [-4.48, -6.29, 29.88], [-5.8, -8.49, 29.05], [-7.21, -10.73, 41.36], [-4.53, -10.73, 40.58], [-1.86, -1.62, 39.74], [-4.52, -10.72, 37.84], [-1.85, -1.62, 36.99], [-7.23, -10.73, 36.12], [-1.84, -1.62, 34.24], [-7.24, -10.73, 33.39], [-4.55, -10.74, 32.63], [-7.21, -10.69, 30.64], [-4.52, -10.8, 29.94], [-1.8, -1.64, 29.03]], "relaxed_positions_A": [[-8.04, -5.75, 6.64], [-8.05, -3.18, 7.28], [-6.03, -4.28, 6.84], [-6.03, -2.8, 8.93], [-6.03, -5.64, 8.83], [-8.05, -1.38, 8.83], [-8.04, -5.7, 10.87], [-8.05, -2.86, 10.88], [-6.03, -4.27, 10.89], [-6.03, -2.84, 12.88], [-6.03, -5.69, 12.88], [-8.05, -1.42, 12.88], [-8.05, -5.69, 14.89], [-8.05, -2.84, 14.89], [-6.03, -4.27, 14.89], [-6.03, -2.84, 16.9], [-6.03, -5.69, 16.9], [-8.05, -1.42, 16.9], [-8.05, -5.69, 18.91], [-8.05, -2.84, 18.91], [-6.03, -4.27, 18.91], [-6.03, -2.84, 20.92], [-6.03, -5.69, 20.92], [-8.05, -1.42, 20.92], [-8.05, -5.7, 22.94], [-8.06, -2.86, 22.94], [-6.04, -4.26, 22.91], [-6.01, -2.75, 24.84], [-6.04, -5.71, 24.88], [-8.08, -1.43, 24.99], [-7.74, -5.84, 27.29], [-8.13, -3.08, 26.84], [-6.02, -4.16, 26.71], [-4.02, -5.75, 6.64], [-4.02, -3.18, 7.28], [-2.01, -4.28, 6.84], [-2.01, -2.8, 8.93], [-2.01, -5.64, 8.83], [-4.02, -1.38, 8.83], [-4.02, -5.7, 10.87], [-4.02, -2.86, 10.88], [-2.01, -4.27, 10.89], [-2.01, -2.84, 12.88], [-10.06, -5.69, 12.88], [-4.02, -1.42, 12.88], [-4.02, -5.69, 14.89], [-4.02, -2.84, 14.89], [-2.01, -4.27, 14.89], [-2.01, -2.84, 16.9], [-10.06, -5.69, 16.9], [-4.02, -1.42, 16.9], [-4.02, -5.69, 18.91], [-4.02, -2.84, 18.91], [-2.01, -4.27, 18.91], [-2.01, -2.84, 20.92], [-2.01, -5.69, 20.92], [-4.02, -1.42, 20.92], [-4.02, -5.68, 22.91], [-4.01, -2.84, 22.95], [-2.01, -4.27, 22.92], [-2.06, -2.9, 24.95], [-10.05, -5.7, 24.94], [-3.99, -1.4, 24.99], [-4.26, -5.84, 27.2], [-4.0, -2.8, 27.13], [-2.06, -4.41, 26.93], [-4.02, -0.06, 6.64], [-8.05, -8.87, 7.28], [-6.03, -9.97, 6.84], [-6.03, -8.49, 8.93], [-6.03, -11.33, 8.83], [-8.05, -7.07, 8.83], [-4.02, -0.01, 10.87], [-8.05, -8.55, 10.88], [-6.03, -9.96, 10.89], [-6.03, -8.53, 12.88], [-6.03, -11.38, 12.88], [-8.05, -7.11, 12.88], [-4.02, 0.0, 14.89], [-8.05, -8.53, 14.89], [-6.03, -9.96, 14.89], [-6.03, -8.53, 16.9], [-6.03, -11.38, 16.9], [-8.05, -7.11, 16.9], [-8.05, -11.38, 18.91], [-8.05, -8.53, 18.91], [-6.03, -9.96, 18.91], [-6.03, -8.53, 20.92], [-6.03, -11.38, 20.92], [-8.05, -7.11, 20.92], [-4.02, -0.01, 22.94], [-8.04, -8.54, 22.94], [-6.03, -9.96, 22.9], [-6.1, -8.5, 24.86], [-2.01, -0.03, 24.87], [-8.05, -7.08, 24.99], [-3.94, -0.13, 27.21], [-8.12, -8.58, 27.01], [-6.05, -9.93, 26.83], [-8.04, -0.06, 6.64], [-4.02, -8.87, 7.28], [-10.06, -9.97, 6.84], [-10.06, -8.49, 8.93], [-10.06, -11.33, 8.83], [-4.02, -7.07, 8.83], [-8.04, -0.01, 10.87], [-4.02, -8.55, 10.88], [-10.06, -9.96, 10.89], [-10.06, -8.53, 12.88], [-10.06, -11.38, 12.88], [-4.02, -7.11, 12.88], [-8.05, 0.0, 14.89], [-4.02, -8.53, 14.89], [-10.06, -9.96, 14.89], [-10.06, -8.53, 16.9], [-10.06, -11.38, 16.9], [-4.02, -7.11, 16.9], [-4.02, -11.38, 18.91], [-4.02, -8.53, 18.91], [-10.06, -9.96, 18.91], [-10.06, -8.53, 20.92], [-10.06, -11.38, 20.92], [-4.02, -7.11, 20.92], [-8.05, -0.02, 22.95], [-4.03, -8.55, 22.92], [-10.06, -9.97, 22.91], [-10.01, -8.48, 24.84], [-6.02, -0.05, 24.92], [-4.03, -7.08, 24.91], [-8.08, -0.07, 27.19], [-4.03, -8.77, 26.55], [-10.07, -9.96, 26.77], [-7.18, -1.62, 41.39], [-4.51, -1.62, 40.62], [-5.86, -3.9, 39.77], [-4.5, -1.62, 37.88], [-5.85, -3.89, 37.02], [-7.2, -1.62, 36.16], [-5.84, -3.9, 34.28], [-7.19, -1.62, 33.4], [-4.51, -1.61, 32.46], [-7.1, -1.64, 30.68], [-4.41, -1.64, 29.59], [-5.81, -3.96, 29.26], [-3.16, -3.9, 41.39], [-8.53, -3.9, 40.62], [-9.88, -6.17, 39.77], [-8.52, -3.89, 37.88], [-9.88, -6.17, 37.02], [-3.18, -3.89, 36.16], [-9.87, -6.17, 34.28], [-3.19, -3.88, 33.43], [-8.56, -3.9, 32.62], [-3.13, -3.91, 30.72], [-8.5, -3.88, 29.91], [-9.97, -6.12, 29.02], [-3.16, -8.45, 41.39], [-8.53, -8.45, 40.62], [-9.88, -10.72, 39.77], [-8.52, -8.45, 37.88], [-9.88, -10.72, 37.02], [-3.18, -8.45, 36.16], [-9.87, -10.72, 34.28], [-3.17, -8.43, 33.41], [-8.56, -8.47, 32.5], [-3.09, -8.48, 30.7], [-8.5, -8.32, 29.65], [-9.89, -10.73, 29.22], [-7.18, -6.17, 41.39], [-4.51, -6.17, 40.62], [-5.86, -8.45, 39.77], [-4.5, -6.17, 37.88], [-5.85, -8.45, 37.02], [-7.2, -6.17, 36.16], [-5.84, -8.45, 34.28], [-7.21, -6.2, 33.41], [-4.53, -6.16, 32.62], [-7.18, -6.18, 30.71], [-4.5, -6.29, 29.89], [-5.82, -8.5, 29.08], [-7.18, -10.72, 41.39], [-4.51, -10.73, 40.62], [-1.84, -1.62, 39.77], [-4.5, -10.72, 37.88], [-1.83, -1.62, 37.02], [-7.2, -10.72, 36.16], [-1.82, -1.62, 34.28], [-7.23, -10.73, 33.41], [-4.54, -10.73, 32.67], [-7.2, -10.69, 30.67], [-4.52, -10.78, 29.98], [-1.79, -1.66, 29.0]], "largest_force_eV_per_A": 0.056}, "run_times": ["structure search with the learned potential PET-MAD and D3 (192 atoms): 415 s on 16 vCPUs (AMD EPYC).", "r²SCAN+rVV10 potentials and edges of a bulk crystal in our DFT code (3 atoms): 5 s on 16 vCPUs (AMD EPYC).", "HSE06 band edges of a bulk crystal in our DFT code (3 atoms): 6 s on 16 vCPUs (AMD EPYC).", "r²SCAN+rVV10 relaxation of a slab in our DFT code, 3 runs (60 to 192 atoms): 54 to 317 s each on 16 vCPUs (AMD EPYC).", "r²SCAN+rVV10 single point of a slab in our DFT code (192 atoms): 475 s on 60 vCPUs (Intel Xeon).", "r²SCAN+rVV10 single point of a slab in our DFT code, 2 runs (60 to 132 atoms): 47 to 162 s each on 16 vCPUs (AMD EPYC)."]}